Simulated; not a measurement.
{"series": "Mo clusters on bare MgO(100)", "what_changes": "the number of atoms", "about": "These values are gathered from the members' own records, and the series may have further members that aren't given here. A pair of members is compared in the methods that have both. The methods disagree on it if two put it in opposite orders, each by more than any stated margin, and it's otherwise too close to tell if one is within that margin. Signs are counted likewise. A percentage is null where the mean size is within the margin. Agreement between methods doesn't show that they're right.", "quantities": [{"quantity": "binding of the last atom, against a lone adatom, in eV", "methods_and_checks": ["Slab DFT in our DFT code, on the lowest flat and heaped clusters that a search with learned potentials and DFT found. Each semilocal method relaxed those, and any hybrid's or VASP's values are single points. A positive binding is a gain. One that breaks or much stretches a bond of the slab counts as reacted, and is used only where no other was found, or where most clusters react. A cluster is heaped if an atom sits on top of others, or stands over 1.2 Å above one and clearly further from the slab, so an upright one counts. Any other is called flat, and can be tilted, puckered or even three-dimensional. Either may be a saddle. This method missed our own marks against measurements. In r²SCAN+rVV10, dimers' binding on metals had a median error of 47% (0.09 eV; always guessing the measured median gives 34%), too strong in 6 of 14, with the right sign in 10 of 11 changes over 0.1 eV. Lone atoms' binding, nearly all on metals, had a median error of 26% (0.53 eV; always guessing the measured median gives 15%), too strong in 21 of 26, with the right sign in 48 of 62 changes over 0.1 eV. Whether the flat cluster of six is the lower gave the observed wetting in 50 of 59 pairs, and wrongly said 'wets' in 9 and 'does not wet' in 0, while guessing that metals alone are wetted gets 50. No nitride, silica or passivated face was among these. The search can miss a form's lowest cluster, and the slab, its mesh or a sheet's cell can be too small. A search of twice the effort from another seed, on 25 random pairs whose surface mostly stays intact, ended over 0.1 eV lower for 8 of 129 structures and as much higher for 1 (by at most 1.2 eV, or 11% of that one's binding against free atoms). It found 6 forms that the first hadn't, and missed 3. With a denser mesh (and a metal one layer thicker) or a wider sheet, the binding per atom of 12 clusters of four against free atoms moved by at most 0.09 eV (2%). Heaped less flat moved by at most 0.11 eV (10% of its mean size), but for one case whose new search missed the lowest heap, by 2.0 eV."], "members": [{"member": "2 atoms", "r²SCAN+rVV10": 2.87, "PBEsol": 4.82, "rev-vdW-DF2": 4.54, "HSE06+D3(BJ)": 2.73}, {"member": "3 atoms", "r²SCAN+rVV10": 2.11, "PBEsol": 3.6, "rev-vdW-DF2": 3.22}, {"member": "4 atoms", "note": "Its own record lists doubts.", "r²SCAN+rVV10": 3.75, "PBEsol": 4.94, "rev-vdW-DF2": 4.52}, {"member": "5 atoms", "note": "Its flat form's atoms differ in height by 1.0 Å, so that form isn't a level layer. Its own record lists doubts.", "r²SCAN+rVV10": 3.05, "PBEsol": 4.37, "rev-vdW-DF2": 4.14}, {"member": "6 atoms", "note": "Its flat form's atoms differ in height by 1.1 Å, so that form isn't a level layer. Its own record lists doubts.", "r²SCAN+rVV10": 3.52, "PBEsol": 5.05, "rev-vdW-DF2": 4.71}], "agreement": {"margin": 0.05, "all methods": {"on_each_member's_sign": {"agree": 5, "disagree": 0}, "on_each_pair's_order": {"agree": 7, "disagree": 2, "too_close_to_tell": 1}}, "PBEsol against r²SCAN+rVV10": {"on_each_member's_sign": {"agree": 5, "disagree": 0}, "on_each_pair's_order": {"agree": 8, "disagree": 2}, "mean_difference": 1.5, "mean_absolute_difference_as_percent_of_the_mean_size": 48.9, "mean_absolute_difference_in_changes_between_members_as_percent_of_their_mean_size": 44.0}, "rev-vdW-DF2 against r²SCAN+rVV10": {"on_each_member's_sign": {"agree": 5, "disagree": 0}, "on_each_pair's_order": {"agree": 7, "disagree": 2, "too_close_to_tell": 1}, "mean_difference": 1.17, "mean_absolute_difference_as_percent_of_the_mean_size": 38.1, "mean_absolute_difference_in_changes_between_members_as_percent_of_their_mean_size": 48.3}}}, {"quantity": "energy per atom over the bulk metal, in eV", "methods_and_checks": ["Slab DFT in our DFT code, on the lowest flat and heaped clusters that a search with learned potentials and DFT found. Each semilocal method relaxed those, and any hybrid's or VASP's values are single points. A positive binding is a gain. One that breaks or much stretches a bond of the slab counts as reacted, and is used only where no other was found, or where most clusters react. A cluster is heaped if an atom sits on top of others, or stands over 1.2 Å above one and clearly further from the slab, so an upright one counts. Any other is called flat, and can be tilted, puckered or even three-dimensional. Either may be a saddle. This method missed our own marks against measurements. In r²SCAN+rVV10, dimers' binding on metals had a median error of 47% (0.09 eV; always guessing the measured median gives 34%), too strong in 6 of 14, with the right sign in 10 of 11 changes over 0.1 eV. Lone atoms' binding, nearly all on metals, had a median error of 26% (0.53 eV; always guessing the measured median gives 15%), too strong in 21 of 26, with the right sign in 48 of 62 changes over 0.1 eV. Whether the flat cluster of six is the lower gave the observed wetting in 50 of 59 pairs, and wrongly said 'wets' in 9 and 'does not wet' in 0, while guessing that metals alone are wetted gets 50. No nitride, silica or passivated face was among these. The search can miss a form's lowest cluster, and the slab, its mesh or a sheet's cell can be too small. A search of twice the effort from another seed, on 25 random pairs whose surface mostly stays intact, ended over 0.1 eV lower for 8 of 129 structures and as much higher for 1 (by at most 1.2 eV, or 11% of that one's binding against free atoms). It found 6 forms that the first hadn't, and missed 3. With a denser mesh (and a metal one layer thicker) or a wider sheet, the binding per atom of 12 clusters of four against free atoms moved by at most 0.09 eV (2%). Heaped less flat moved by at most 0.11 eV (10% of its mean size), but for one case whose new search missed the lowest heap, by 2.0 eV."], "members": [{"member": "2 atoms", "r²SCAN+rVV10": 3.91, "PBEsol": 4.12, "rev-vdW-DF2": 3.89}, {"member": "3 atoms", "r²SCAN+rVV10": 3.69, "PBEsol": 3.72, "rev-vdW-DF2": 3.58}, {"member": "4 atoms", "note": "Its own record lists doubts.", "r²SCAN+rVV10": 3.17, "PBEsol": 3.19, "rev-vdW-DF2": 3.09}, {"member": "5 atoms", "note": "Its flat form's atoms differ in height by 1.0 Å, so that form isn't a level layer. Its own record lists doubts.", "r²SCAN+rVV10": 2.99, "PBEsol": 2.98, "rev-vdW-DF2": 2.88}, {"member": "6 atoms", "note": "Its flat form's atoms differ in height by 1.1 Å, so that form isn't a level layer. Its own record lists doubts.", "r²SCAN+rVV10": 2.8, "PBEsol": 2.73, "rev-vdW-DF2": 2.64}], "agreement": {"margin": 0.04, "all methods": {"on_each_member's_sign": {"agree": 5, "disagree": 0}, "on_each_pair's_order": {"agree": 10, "disagree": 0}}, "PBEsol against r²SCAN+rVV10": {"on_each_member's_sign": {"agree": 5, "disagree": 0}, "on_each_pair's_order": {"agree": 10, "disagree": 0}, "mean_difference": 0.036, "mean_absolute_difference_as_percent_of_the_mean_size": 2.1, "mean_absolute_difference_in_changes_between_members_as_percent_of_their_mean_size": 20.5}, "rev-vdW-DF2 against r²SCAN+rVV10": {"on_each_member's_sign": {"agree": 5, "disagree": 0}, "on_each_pair's_order": {"agree": 10, "disagree": 0}, "mean_difference": -0.096, "mean_absolute_difference_as_percent_of_the_mean_size": 2.9, "mean_absolute_difference_in_changes_between_members_as_percent_of_their_mean_size": 10.6}}}, {"quantity": "heaped less flat, for the whole cluster (positive if flat is lower), in eV", "methods_and_checks": ["Slab DFT in our DFT code, on the lowest flat and heaped clusters that a search with learned potentials and DFT found. Each semilocal method relaxed those, and any hybrid's or VASP's values are single points. A positive binding is a gain. One that breaks or much stretches a bond of the slab counts as reacted, and is used only where no other was found, or where most clusters react. A cluster is heaped if an atom sits on top of others, or stands over 1.2 Å above one and clearly further from the slab, so an upright one counts. Any other is called flat, and can be tilted, puckered or even three-dimensional. Either may be a saddle. This method missed our own marks against measurements. In r²SCAN+rVV10, dimers' binding on metals had a median error of 47% (0.09 eV; always guessing the measured median gives 34%), too strong in 6 of 14, with the right sign in 10 of 11 changes over 0.1 eV. Lone atoms' binding, nearly all on metals, had a median error of 26% (0.53 eV; always guessing the measured median gives 15%), too strong in 21 of 26, with the right sign in 48 of 62 changes over 0.1 eV. Whether the flat cluster of six is the lower gave the observed wetting in 50 of 59 pairs, and wrongly said 'wets' in 9 and 'does not wet' in 0, while guessing that metals alone are wetted gets 50. No nitride, silica or passivated face was among these. The search can miss a form's lowest cluster, and the slab, its mesh or a sheet's cell can be too small. A search of twice the effort from another seed, on 25 random pairs whose surface mostly stays intact, ended over 0.1 eV lower for 8 of 129 structures and as much higher for 1 (by at most 1.2 eV, or 11% of that one's binding against free atoms). It found 6 forms that the first hadn't, and missed 3. With a denser mesh (and a metal one layer thicker) or a wider sheet, the binding per atom of 12 clusters of four against free atoms moved by at most 0.09 eV (2%). Heaped less flat moved by at most 0.11 eV (10% of its mean size), but for one case whose new search missed the lowest heap, by 2.0 eV."], "members": [{"member": "4 atoms", "note": "Its own record lists doubts.", "r²SCAN+rVV10": 0.89, "PBEsol": 0.79, "rev-vdW-DF2": 0.59, "HSE06+D3(BJ)": 1.42}, {"member": "5 atoms", "note": "Its flat form's atoms differ in height by 1.0 Å, so that form isn't a level layer. Its own record lists doubts.", "r²SCAN+rVV10": -1.01, "PBEsol": -0.92, "rev-vdW-DF2": -0.79}, {"member": "6 atoms", "note": "Its flat form's atoms differ in height by 1.1 Å, so that form isn't a level layer. Its own record lists doubts.", "r²SCAN+rVV10": -1.35, "PBEsol": -1.72, "rev-vdW-DF2": -1.67, "HSE06+D3(BJ)": -0.69}], "agreement": {"margin": 0.05, "all methods": {"on_each_member's_sign": {"agree": 3, "disagree": 0}, "on_each_pair's_order": {"agree": 3, "disagree": 0}}, "PBEsol against r²SCAN+rVV10": {"on_each_member's_sign": {"agree": 3, "disagree": 0}, "on_each_pair's_order": {"agree": 3, "disagree": 0}, "mean_difference": -0.127, "mean_absolute_difference_as_percent_of_the_mean_size": 17.2, "mean_absolute_difference_in_changes_between_members_as_percent_of_their_mean_size": 20.5}, "rev-vdW-DF2 against r²SCAN+rVV10": {"on_each_member's_sign": {"agree": 3, "disagree": 0}, "on_each_pair's_order": {"agree": 3, "disagree": 0}, "mean_difference": -0.133, "mean_absolute_difference_as_percent_of_the_mean_size": 25.8, "mean_absolute_difference_in_changes_between_members_as_percent_of_their_mean_size": 24.1}, "HSE06+D3(BJ) against r²SCAN+rVV10": {"on_each_member's_sign": {"agree": 2, "disagree": 0}, "on_each_pair's_order": {"agree": 1, "disagree": 0}, "mean_difference": 0.595, "mean_absolute_difference_as_percent_of_the_mean_size": 53.1, "mean_absolute_difference_in_changes_between_members_as_percent_of_their_mean_size": 5.8}}}]}